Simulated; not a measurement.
{"formula": "Rb2LiCmCl6", "space_group": "Fm-3m", "property": "magnetic ground state among collinear orders", "method": {"name": "r²SCAN+rVV10", "program": "dft", "known_error": "On compounds of Ce, Yb and the actinides in our tests, it told rightly whether a magnet has a net moment or is an antiferromagnet in 29 of 41, and gave moments to 30 of 43 that have no magnetic order."}, "notes": ["The moments are spins alone, and a site's is that within a sphere whose radius is about 0.4 of its atom's shortest bond.", "The values with spin–orbit coupling rest on a further run, with no atom moved and the spins started along c. All the others leave it out.", "Nearly all the compounds of Cm from which the hull is built are copies of like elements' compounds, so a missing competing phase is likelier than usual.", "The gap of a halide in r²SCAN+rVV10 is typically 25 to 35% too narrow, by our tests.", "With spin–orbit coupling a gap in r²SCAN+rVV10 is usually too narrow, so it needn't be nearer the real one than the gap without."], "caution": "Some of these results are doubtful; see the notes after them.", "structure": {"cell": {"a": 10.364}, "sites": [["Rb", "8c", 0.25, 0.25, 0.25], ["Li", "4a", 0, 0, 0], ["Cm", "4b", 0.5, 0.5, 0.5], ["Cl", "24e", 0.2423, 0, 0]], "relaxed_in": "r²SCAN+rVV10", "starting_structure": "a guess, made by putting other elements into another crystal's structure, with its cell estimated from like compounds, by learned potentials and a fit to DFT's volumes"}, "values": {"magnetic_order": "ferromagnetic", "kind_of_order_is_decided_in_this_method": false, "net_moment_μB_per_formula_unit": 7.0, "magnetisation_T": 0.29, "site_moments_μB": {"Cm": 6.64}, "with_spin_orbit": {"sizes_of_spin_moments_μB": {"Cm": 6.47}, "net_spin_moment_μB_per_formula_unit": 6.83}, "without_it_on_the_same_k_points": {"sizes_of_spin_moments_μB": {"Cm": 6.64}, "net_spin_moment_μB_per_formula_unit": 7.0}, "list_of_orders": [{"order": "spins opposed in 2/3 of the Cm–Cm pairs at 7.33 Å", "energy_meV_per_magnetic_atom": -0.4}, {"order": "spins opposed in half of the Cm–Cm pairs at 7.33 Å", "energy_meV_per_magnetic_atom": -0.2}, {"order": "parallel spins", "energy_meV_per_magnetic_atom": 0}]}, "ground_state": {"method": "r²SCAN+rVV10", "program": "dft", "energy_above_hull_meV_per_atom": 33}, "notes_on_the_results": {"notes": ["By their coarse meshes of k-points, the list's energies can be several meV off.", "The magnetic order is undecided, since the lowest states are too close to rank with confidence. One of them has opposed spins and no net moment, and the values are for another. The spins lie 7.3 Å or more apart and hardly couple, so they would be paramagnetic at all but the lowest temperatures.", "No state is clearly lower than this one, of those found from three collinear starts. The list's distances and energies, per Cm, are from rougher runs with fewer k-points, on the structure relaxed from parallel spins. With the full k-points, and relaxed only where that promised a gain, the best other state lies 0.2 meV per Cm lower. That is so slight that parallel spins are shown by convention."]}}